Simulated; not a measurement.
{"material": "I4mm BaSrTi₂O₆(110) [perovskite (100)] on R-3m NaN₃(01-12)", "family": "junctions of semiconductors and insulators", "design": {"substrate": "NaN3", "film": "BaSrTi2O6", "fit": 1}, "method": "One abrupt interface between two stoichiometric slabs in vacuum, at 0 K, with the film strained to the substrate. Indices are on the axes of each space group's standard setting. Each crystal was relaxed beforehand in r²SCAN+rVV10 in VASP. The learned potential PET-MAD ranked its faces and endings, and with D3 chose the arrangement, and but for magnetic metals and some other magnets set the film's thinning and inner displacements and each slab's far face, which DFT holds as they are. r²SCAN+rVV10 in our DFT code (PAW, 480 eV, dipole correction) relaxed up to 6 Å on each side of the interface, and the same atoms of each slab alone, for up to three pairs of endings. The values are those of the pair with the highest work of separation less the cost of its two cuts, which is the potential's less what the bare slabs gain in DFT. Band edges are those of the unstrained bulk crystals in HSE06, plus any spin–orbit shift from r²SCAN in VASP, lined up by the atoms' potentials in each slab's middle, and followed to the interface along any field there.", "check_against_measurements": {"summary": "The valence offsets were compared with published measurements on 103 pairs, whatever face was measured, and the conduction offsets on 40, many of them derived from measured gaps. They were 0.91 and 0.93 eV off (root mean square). Half of the valence offsets were within 0.38 eV, but 19 missed by over 1 eV, and the worst by 3.9 eV. Sorted afterwards, those with a face that is said to be made neutral by a partly filled plane, or with a warning of a field, did no better than predicting no change, and those with a gap of over 6 eV were about 1.2 eV off. The work and the dipole are unchecked. About a fifth of the library was added after this comparison: most of its magnets, ordered alloys and semimetals, every crystal of over 24 atoms, and those with Pr, Nd or a noble gas.", "properties": {"valence offset": {"bar": "missed, with a mean error in a change of 0.92 eV, against a bar of 0.35 and 1.76 for predicting no change", "least_change_taken_as_resolved": "0.95 eV"}, "conduction offset": {"bar": "missed, with a mean error in a change of 0.70 eV, against a bar of 0.35 and 1.42 for predicting no change", "least_change_taken_as_resolved": "0.95 eV"}}}, "known_limit": "Our DFT code often warns that a k-mesh, which is shifted off Γ, lacks the crystal's symmetry. For 107 bulk crystals with that warning, the HSE06 gaps were within 0.1 eV of VASP's. Its effect on the slabs is untested.", "warnings": ["BaSrTi₂O₆ is a small ordered cell, which stands for a crystal whose mixed atoms are usually disordered. Its gap and band edges may differ from a random one's by a few tenths of an eV.", "Nothing tests how far the two crystals would react in time, or whether this interface could be grown. Other faces, endings or oxygen contents can give very different values."], "substrate": {"formula": "NaN3", "space_group": "R-3m", "lattice_lengths_A": [3.551, 3.551, 15.253], "face": "(01-12)", "cells_in_the_ending": 1, "outer_planes_before_relaxing": "N, NaN at 0.4 Å, N at 0.9 Å, N at 2.9 Å", "on_the_relaxed_bare_face": "each element's outermost atom lies at a depth of 0.0 Å for N and 0.3 Å for Na", "hse06_gap_eV": 5.24, "r2scan_rvv10_gap_without_spin_orbit_coupling_eV": 4.34, "spin_orbit_coupling_included": false, "bare_ionisation_energy_eV": 5.93, "bare_electron_affinity_eV": 0.69}, "film": {"formula": "BaSrTi2O6", "space_group": "I4mm", "lattice_lengths_A": [5.577, 5.577, 7.928], "face": "(110)", "cells_in_the_ending": 1, "outer_planes_before_relaxing": "Ti₂O₄, BaSrO₂ at 2.0 Å", "on_the_relaxed_bare_face": "each element's outermost atom lies at a depth of 0.0 Å for O, 0.1 Å for Ti, 1.9 Å for Sr and 2.0 Å for Ba", "note": "The lattice lengths are the unstrained crystal's, and the bare levels the strained film's.", "hse06_gap_eV": 3.31, "r2scan_rvv10_gap_without_spin_orbit_coupling_eV": 2.23, "spin_orbit_coupling_included": true, "bare_ionisation_energy_eV": 7.39, "bare_electron_affinity_eV": 4.08}, "fit": "2 cells of BaSrTi₂O₆(110) on 3 of NaN₃(01-12), with [1-11] along [01-1-1], in 58.4 Å² and 184 atoms; the film is strained by −1.9% and −4.8% in the plane and +2.5% along its normal", "values": {"valence_offset_eV": -0.16, "conduction_offset_eV": -2.09, "work_of_separation_J_per_m2": 0.78, "shortest_distance_across_A": 2.31, "interface_dipole_eV": 1.3, "alignment": "staggered (type II), with the lower conduction edge in BaSrTi₂O₆ and the higher valence edge in NaN₃"}, "standard_errors": {}, "definitions": {"valence_offset_eV": "The film's valence edge less the substrate's.", "conduction_offset_eV": "The film's conduction edge less the substrate's.", "work_of_separation_J_per_m2": "The energy to part the interface into two relaxed slabs, with the film still strained.", "shortest_distance_across_A": "The shortest distance between an atom of the substrate and one of the film.", "interface_dipole_eV": "How far joining raises the film's levels against the substrate's, from where a common vacuum level puts them."}, "search": ["the learned potential PET-MAD, with D3's dispersion, relaxed 32 placings of 2 pairs of endings, and has a work of separation of 0.83 J/m² for this one", "NaN₃ ends, before relaxing and in one cell of its face, in N, NaN at 0.4 Å, N at 0.9 Å, N at 2.9 Å", "BaSrTi₂O₆ ends, before relaxing and in one cell of its face, in Ti₂O₄, BaSrO₂ at 2.0 Å", "BaSrTi₂O₆'s indices are on its ordered cell's axes, and its (110) is the (100) face of its parent perovskite"], "other_endings": ["in the same DFT with BaSrTi₂O₆ ending in BaSrO₂, Ti₂O₄ at 2.0 Å, which ranks 0.39 J/m² behind: valence offset +1.60 eV, conduction offset −0.33 eV, dipole −0.26 eV and work of separation 0.38 J/m², with a bare ionisation energy of 4.06 eV for BaSrTi₂O₆ and O–Na nearest across (its joined cell's furthest atom, of N, moved 0.83 Å; less sure, for a field in a slab and states deep in a bare slab's gap)"], "bonding": "shortest distance across 2.31 Å (Ti–N, the film's atom first); contacts within 1.17 times their covalent radii and 0.7 Å of both atoms' shortest: Ti–N 5.1 per nm² at 2.31–2.34 Å, O–Na 6.8 per nm² at 2.39–2.50 Å, Ti–Na 1.7 per nm² at 3.00 Å", "structure": {"cell_A": [[0.0, 5.482, 0.0], [-10.654, 0.0, 0.0], [0.0, 0.0, 51.2]], "symbols": "N Na N N N Na N N N Na N N N Na N N N Na N N N Na N N N Na N N N Na N N N Na N N N Na N N N Na N N N Na N N N Na N N N Na N N N Na N N N Na N N N Na N N N Na N N N Na N N N Na N N N Na N N Ba Sr O O O Ti Ti O O O Ba Sr O O O Ti Ti O O O Ba Sr O O O Ti Ti O O O Ba Sr O O O Ti Ti O O O Ba Sr O O O Ti Ti O O O Ba Sr O O O Ti Ti O O O Ba Sr O O O Ti Ti O O O Ba Sr O O O Ti Ti O O O Ba Sr O O O Ti Ti O O O Ba Sr O O O Ti Ti O O O", "substrate_atoms": 84, "positions_from_the_learned_potential_A": [[-5.34, 2.36, 6.56], [-7.11, 3.95, 6.9], [-5.34, 1.23, 6.85], [-5.33, 0.09, 7.15], [-7.11, 3.57, 9.34], [-5.33, 5.21, 9.67], [-7.11, 2.47, 9.72], [-7.1, 1.36, 10.11], [-5.33, 4.72, 12.11], [-7.1, 0.88, 12.55], [-5.33, 3.62, 12.55], [-5.33, 2.53, 13.0], [-7.1, 0.38, 14.97], [-5.33, 2.03, 15.41], [-7.1, 4.77, 15.41], [-7.1, 3.68, 15.85], [-5.33, 1.53, 17.82], [-7.1, 3.18, 18.26], [-5.33, 0.44, 18.26], [-5.33, 4.83, 18.7], [-7.12, 2.71, 20.81], [-5.32, 4.34, 21.07], [-7.11, 1.58, 21.12], [-7.1, 0.45, 21.44], [-5.29, 3.97, 24.16], [-7.04, 0.04, 23.92], [-5.3, 2.81, 23.89], [-5.3, 1.7, 23.6], [-1.79, 2.36, 6.56], [-3.56, 3.95, 6.9], [-1.79, 1.23, 6.85], [-1.78, 0.09, 7.15], [-3.56, 3.57, 9.34], [-1.78, 5.21, 9.67], [-3.56, 2.47, 9.72], [-3.55, 1.36, 10.11], [-1.78, 4.72, 12.11], [-3.55, 0.88, 12.55], [-1.78, 3.62, 12.55], [-1.78, 2.53, 13.0], [-3.55, 0.38, 14.97], [-1.78, 2.03, 15.41], [-3.55, 4.77, 15.41], [-3.55, 3.68, 15.85], [-1.78, 1.53, 17.82], [-3.55, 3.18, 18.26], [-1.78, 0.44, 18.26], [-1.78, 4.83, 18.7], [-3.54, 2.71, 20.79], [-1.72, 4.4, 21.11], [-3.53, 1.58, 21.11], [-3.52, 0.46, 21.43], [-1.67, 4.04, 23.56], [-3.56, 0.05, 23.9], [-1.94, 2.97, 23.92], [-2.18, 1.88, 24.29], [-8.89, 2.36, 6.56], [-0.01, 3.95, 6.9], [-8.89, 1.23, 6.85], [-8.88, 0.09, 7.15], [-0.01, 3.57, 9.34], [-8.88, 5.21, 9.67], [-0.0, 2.47, 9.72], [-10.65, 1.36, 10.11], [-8.88, 4.72, 12.11], [-10.65, 0.88, 12.55], [-8.88, 3.62, 12.55], [-8.88, 2.53, 13.0], [-10.65, 0.38, 14.97], [-8.88, 2.03, 15.41], [-10.65, 4.77, 15.41], [-10.65, 3.68, 15.85], [-8.88, 1.53, 17.82], [-10.65, 3.18, 18.26], [-8.88, 0.44, 18.26], [-8.88, 4.83, 18.7], [-0.0, 2.74, 20.68], [-8.92, 4.39, 21.12], [-10.64, 1.68, 21.18], [-10.63, 0.63, 21.69], [-8.97, 4.04, 23.58], [-10.62, 0.55, 24.25], [-8.67, 2.98, 23.93], [-8.39, 1.89, 24.29], [-10.6, 1.56, 44.64], [-2.61, 4.3, 44.34], [-2.61, 1.54, 44.57], [-10.6, 4.29, 44.57], [-9.27, 0.18, 42.61], [-7.94, 1.55, 42.63], [-10.61, 4.3, 42.63], [-9.28, 2.91, 42.61], [-1.28, 0.18, 42.6], [-1.28, 2.92, 42.61], [-2.62, 4.3, 40.54], [-10.61, 1.56, 40.54], [-10.6, 4.29, 40.56], [-2.62, 1.55, 40.56], [-1.27, 2.9, 38.57], [-10.62, 4.31, 38.55], [-7.96, 1.57, 38.56], [-1.28, 0.17, 38.56], [-9.26, 2.91, 38.56], [-9.26, 0.17, 38.55], [-10.61, 1.56, 36.53], [-2.62, 4.3, 36.53], [-2.61, 1.55, 36.54], [-10.61, 4.29, 36.54], [-9.26, 0.16, 34.53], [-7.96, 1.57, 34.51], [-10.62, 4.31, 34.51], [-9.27, 2.91, 34.51], [-1.27, 0.17, 34.51], [-1.27, 2.91, 34.5], [-2.62, 4.3, 32.49], [-10.61, 1.56, 32.49], [-10.6, 4.29, 32.49], [-2.62, 1.54, 32.49], [-1.34, 2.99, 30.44], [-10.61, 4.3, 30.54], [-7.94, 1.55, 30.47], [-1.21, 0.26, 30.55], [-9.33, 2.87, 30.5], [-9.21, 0.13, 30.49], [-10.61, 1.56, 28.48], [-2.66, 4.28, 28.38], [-2.62, 1.48, 28.45], [-10.61, 4.37, 28.54], [-9.32, 0.22, 26.38], [-7.98, 1.52, 26.49], [-10.61, 4.26, 26.7], [-9.26, 3.01, 26.61], [-1.26, 0.21, 26.38], [-1.28, 3.0, 26.59], [-5.28, 1.56, 44.64], [-7.94, 4.3, 44.34], [-7.94, 1.54, 44.57], [-5.28, 4.29, 44.57], [-3.94, 0.18, 42.61], [-2.62, 1.55, 42.63], [-5.28, 4.3, 42.63], [-3.95, 2.91, 42.61], [-6.6, 0.18, 42.6], [-6.61, 2.92, 42.61], [-7.94, 4.3, 40.54], [-5.28, 1.56, 40.54], [-5.27, 4.29, 40.56], [-7.94, 1.55, 40.56], [-6.59, 2.9, 38.57], [-5.29, 4.31, 38.55], [-2.63, 1.57, 38.56], [-6.6, 0.17, 38.56], [-3.93, 2.91, 38.56], [-3.93, 0.17, 38.55], [-5.28, 1.56, 36.53], [-7.95, 4.3, 36.53], [-7.94, 1.55, 36.54], [-5.28, 4.29, 36.54], [-3.93, 0.16, 34.53], [-2.63, 1.57, 34.51], [-5.29, 4.31, 34.51], [-3.94, 2.91, 34.51], [-6.6, 0.17, 34.51], [-6.6, 2.91, 34.5], [-7.95, 4.3, 32.49], [-5.29, 1.56, 32.49], [-5.27, 4.29, 32.49], [-7.94, 1.54, 32.49], [-6.67, 2.99, 30.42], [-5.29, 4.3, 30.46], [-2.63, 1.55, 30.48], [-6.54, 0.25, 30.52], [-4.01, 2.87, 30.47], [-3.89, 0.12, 30.46], [-5.28, 1.55, 28.37], [-7.9, 4.29, 28.38], [-7.94, 1.48, 28.46], [-5.28, 4.36, 28.43], [-3.93, 0.23, 26.29], [-2.59, 1.51, 26.48], [-5.28, 4.23, 26.44], [-3.91, 2.99, 26.5], [-6.65, 0.22, 26.3], [-6.64, 2.98, 26.5]], "relaxed_positions_A": [[-5.34, 2.36, 6.56], [-7.11, 3.95, 6.9], [-5.34, 1.23, 6.85], [-5.33, 0.09, 7.15], [-7.11, 3.57, 9.34], [-5.33, 5.21, 9.67], [-7.11, 2.47, 9.72], [-7.1, 1.36, 10.11], [-5.33, 4.72, 12.11], [-7.1, 0.88, 12.55], [-5.33, 3.62, 12.55], [-5.33, 2.53, 13.0], [-7.1, 0.38, 14.97], [-5.33, 2.03, 15.41], [-7.1, 4.77, 15.41], [-7.1, 3.68, 15.85], [-5.33, 1.53, 17.82], [-7.1, 3.18, 18.26], [-5.33, 0.44, 18.26], [-5.33, 4.83, 18.7], [-7.11, 2.73, 20.81], [-5.32, 4.35, 21.1], [-7.11, 1.59, 21.11], [-7.11, 0.46, 21.41], [-5.3, 3.98, 24.1], [-7.06, 0.03, 23.93], [-5.3, 2.81, 23.85], [-5.31, 1.69, 23.59], [-1.79, 2.36, 6.56], [-3.56, 3.95, 6.9], [-1.79, 1.23, 6.85], [-1.78, 0.09, 7.15], [-3.56, 3.57, 9.34], [-1.78, 5.21, 9.67], [-3.56, 2.47, 9.72], [-3.55, 1.36, 10.11], [-1.78, 4.72, 12.11], [-3.55, 0.88, 12.55], [-1.78, 3.62, 12.55], [-1.78, 2.53, 13.0], [-3.55, 0.38, 14.97], [-1.78, 2.03, 15.41], [-3.55, 4.77, 15.41], [-3.55, 3.68, 15.85], [-1.78, 1.53, 17.82], [-3.55, 3.18, 18.26], [-1.78, 0.44, 18.26], [-1.78, 4.83, 18.7], [-3.53, 2.73, 20.8], [-1.71, 4.41, 21.12], [-3.53, 1.59, 21.1], [-3.52, 0.46, 21.4], [-1.64, 4.05, 23.56], [-3.56, 0.04, 23.91], [-1.92, 2.97, 23.89], [-2.18, 1.88, 24.23], [-8.89, 2.36, 6.56], [-0.01, 3.95, 6.9], [-8.89, 1.23, 6.85], [-8.88, 0.09, 7.15], [-0.01, 3.57, 9.34], [-8.88, 5.21, 9.67], [-0.0, 2.47, 9.72], [-10.65, 1.36, 10.11], [-8.88, 4.72, 12.11], [-10.65, 0.88, 12.55], [-8.88, 3.62, 12.55], [-8.88, 2.53, 13.0], [-10.65, 0.38, 14.97], [-8.88, 2.03, 15.41], [-10.65, 4.77, 15.41], [-10.65, 3.68, 15.85], [-8.88, 1.53, 17.82], [-10.65, 3.18, 18.26], [-8.88, 0.44, 18.26], [-8.88, 4.83, 18.7], [0.0, 2.76, 20.66], [-8.92, 4.4, 21.13], [-10.64, 1.7, 21.17], [-10.64, 0.64, 21.68], [-9.0, 4.05, 23.57], [-10.63, 0.57, 24.24], [-8.69, 2.98, 23.89], [-8.4, 1.88, 24.23], [-10.61, 1.56, 44.62], [-2.62, 4.3, 44.32], [-2.62, 1.55, 44.55], [-10.61, 4.3, 44.55], [-9.28, 0.18, 42.58], [-7.95, 1.56, 42.6], [-10.61, 4.3, 42.6], [-9.28, 2.92, 42.58], [-1.28, 0.19, 42.58], [-1.28, 2.92, 42.59], [-2.62, 4.3, 40.52], [-10.61, 1.56, 40.52], [-10.6, 4.29, 40.54], [-2.62, 1.55, 40.54], [-1.27, 2.91, 38.55], [-10.62, 4.31, 38.53], [-7.96, 1.57, 38.53], [-1.28, 0.17, 38.53], [-9.27, 2.92, 38.53], [-9.26, 0.17, 38.53], [-10.61, 1.56, 36.51], [-2.63, 4.31, 36.51], [-2.61, 1.55, 36.51], [-10.61, 4.29, 36.51], [-9.26, 0.17, 34.5], [-7.96, 1.57, 34.49], [-10.62, 4.31, 34.49], [-9.27, 2.91, 34.49], [-1.27, 0.18, 34.49], [-1.27, 2.91, 34.48], [-2.62, 4.3, 32.47], [-10.62, 1.57, 32.47], [-10.6, 4.29, 32.47], [-2.62, 1.55, 32.47], [-1.35, 2.99, 30.42], [-10.62, 4.31, 30.51], [-7.95, 1.55, 30.46], [-1.22, 0.26, 30.53], [-9.33, 2.88, 30.48], [-9.22, 0.14, 30.46], [-10.61, 1.57, 28.44], [-2.66, 4.29, 28.35], [-2.62, 1.49, 28.42], [-10.62, 4.37, 28.5], [-9.32, 0.23, 26.35], [-7.98, 1.54, 26.48], [-10.61, 4.27, 26.66], [-9.27, 3.01, 26.58], [-1.27, 0.21, 26.35], [-1.29, 3.0, 26.56], [-5.28, 1.56, 44.62], [-7.95, 4.3, 44.32], [-7.95, 1.55, 44.55], [-5.28, 4.3, 44.55], [-3.95, 0.18, 42.58], [-2.62, 1.56, 42.6], [-5.28, 4.3, 42.6], [-3.96, 2.92, 42.58], [-6.61, 0.19, 42.58], [-6.61, 2.92, 42.59], [-7.95, 4.3, 40.52], [-5.29, 1.56, 40.52], [-5.28, 4.29, 40.54], [-7.95, 1.55, 40.54], [-6.6, 2.91, 38.55], [-5.3, 4.31, 38.53], [-2.63, 1.57, 38.53], [-6.61, 0.17, 38.53], [-3.94, 2.92, 38.53], [-3.94, 0.17, 38.53], [-5.29, 1.56, 36.51], [-7.95, 4.31, 36.51], [-7.94, 1.55, 36.51], [-5.28, 4.29, 36.51], [-3.93, 0.17, 34.5], [-2.63, 1.57, 34.49], [-5.3, 4.31, 34.49], [-3.94, 2.91, 34.49], [-6.6, 0.18, 34.49], [-6.6, 2.91, 34.48], [-7.95, 4.3, 32.47], [-5.29, 1.57, 32.47], [-5.28, 4.29, 32.47], [-7.95, 1.55, 32.47], [-6.67, 2.99, 30.4], [-5.29, 4.3, 30.45], [-2.63, 1.55, 30.46], [-6.55, 0.26, 30.5], [-4.01, 2.88, 30.45], [-3.9, 0.13, 30.44], [-5.28, 1.56, 28.34], [-7.91, 4.3, 28.35], [-7.94, 1.49, 28.43], [-5.29, 4.36, 28.4], [-3.93, 0.23, 26.27], [-2.6, 1.53, 26.47], [-5.29, 4.25, 26.43], [-3.92, 2.99, 26.47], [-6.65, 0.22, 26.28], [-6.64, 2.98, 26.47]], "largest_force_eV_per_A": 0.208}, "notes_on_the_results": {"warnings": ["In the slab of BaSrTi₂O₆, the elements' potentials have shifted from the bulk's by amounts that differ by 0.33 eV, and their mean places its edges."]}, "run_times": ["structure search with the learned potential PET-MAD and D3 (184 atoms): 638 s on 16 vCPUs (AMD EPYC).", "r²SCAN+rVV10 potentials and edges of a bulk crystal in our DFT code, 2 runs (4 to 10 atoms): 3 to 10 s each on 16 vCPUs (AMD EPYC).", "HSE06 band edges of a bulk crystal in our DFT code, 2 runs (4 to 10 atoms): 7 to 11 s each on 16 vCPUs (AMD EPYC).", "r²SCAN+rVV10 relaxation of a slab in our DFT code, 5 runs (84 to 184 atoms): 56 to 2,264 s each on 16 vCPUs (AMD EPYC, Intel Xeon).", "r²SCAN+rVV10 single point of a slab in our DFT code, 5 runs (84 to 184 atoms): 15 to 166 s each on 16 vCPUs (AMD EPYC, Intel Xeon)."]}